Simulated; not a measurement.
{"material": "P6₃mc BeO(0001)A on P2/c InNbO₄(010)", "family": "junctions of semiconductors and insulators", "design": {"substrate": "InNbO4", "film": "BeO", "fit": 1}, "method": "One abrupt interface between two stoichiometric slabs in vacuum, at 0 K, with the film strained to the substrate. Indices are on the axes of each space group's standard setting. Each crystal was relaxed beforehand in r²SCAN+rVV10 in VASP. The learned potential PET-MAD ranked its faces and endings, and with D3 chose the arrangement, and but for magnetic metals and some other magnets set the film's thinning and inner displacements and each slab's far face, which DFT holds as they are. r²SCAN+rVV10 in our DFT code (PAW, 480 eV, dipole correction) relaxed up to 6 Å on each side of the interface, and the same atoms of each slab alone, for up to three pairs of endings. The values are those of the pair with the highest work of separation less the cost of its two cuts, which is the potential's less what the bare slabs gain in DFT. Band edges are those of the unstrained bulk crystals in HSE06, plus any spin–orbit shift from r²SCAN in VASP, lined up by the atoms' potentials in each slab's middle, and followed to the interface along any field there.", "check_against_measurements": {"summary": "The valence offsets were compared with published measurements on 103 pairs, whatever face was measured, and the conduction offsets on 40, many of them derived from measured gaps. They were 0.91 and 0.93 eV off (root mean square). Half of the valence offsets were within 0.38 eV, but 19 missed by over 1 eV, and the worst by 3.9 eV. Sorted afterwards, those with a face that is said to be made neutral by a partly filled plane, or with a warning of a field, did no better than predicting no change, and those with a gap of over 6 eV were about 1.2 eV off. The work and the dipole are unchecked. About a fifth of the library was added after this comparison: most of its magnets, ordered alloys and semimetals, every crystal of over 24 atoms, and those with Pr, Nd or a noble gas.", "properties": {"valence offset": {"bar": "missed, with a mean error in a change of 0.92 eV, against a bar of 0.35 and 1.76 for predicting no change", "least_change_taken_as_resolved": "0.95 eV"}, "conduction offset": {"bar": "missed, with a mean error in a change of 0.70 eV, against a bar of 0.35 and 1.42 for predicting no change", "least_change_taken_as_resolved": "0.95 eV"}}}, "warnings": ["Nothing tests how far the two crystals would react in time, or whether this interface could be grown. Other faces, endings or oxygen contents can give very different values."], "caution": "Some of these results are doubtful; see the notes after them.", "substrate": {"formula": "InNbO4", "space_group": "P2/c", "lattice_lengths_A": [4.849, 5.783, 5.146], "face": "(010)", "cells_in_the_ending": 1, "outer_planes_before_relaxing": "O₂, In at 0.4 Å, Nb at 1.2 Å, O₂ at 1.6 Å", "on_the_relaxed_bare_face": "each element's outermost atom lies at a depth of 0.0 Å for O, 0.6 Å for In and 1.1 Å for Nb", "hse06_gap_eV": 4.87, "r2scan_rvv10_gap_without_spin_orbit_coupling_eV": 3.82, "spin_orbit_coupling_included": true, "bare_ionisation_energy_eV": 8.0, "bare_electron_affinity_eV": 3.13}, "film": {"formula": "BeO", "space_group": "P6_3mc", "lattice_lengths_A": [2.689, 2.689, 4.366], "face": "(0001)A", "cells_in_the_ending": 4, "outer_planes_before_relaxing": "O, Be₄ at 1.7 Å, O₄ at 2.2 Å", "on_the_relaxed_bare_face": "each element's outermost atom lies at a depth of 0.0 Å for O and 0.9 Å for Be", "note": "The lattice lengths are the unstrained crystal's, and the bare levels the strained film's.", "hse06_gap_eV": 9.59, "r2scan_rvv10_gap_without_spin_orbit_coupling_eV": 8.51, "spin_orbit_coupling_included": false, "bare_ionisation_energy_eV": 9.63, "bare_electron_affinity_eV": 0.04}, "fit": "8 cells of BeO(0001)A on 2 of InNbO₄(010), with [11-20] along [001], in 49.9 Å² and 240 atoms; the film is strained by +4.2% and −4.4% in the plane and +0.0% along its normal", "values": {"valence_offset_eV": -2.13, "conduction_offset_eV": 2.59, "work_of_separation_J_per_m2": 2.18, "shortest_distance_across_A": 1.57, "interface_dipole_eV": -0.5, "alignment": "straddling (type I), with the lower conduction edge in InNbO₄ and the higher valence edge in InNbO₄"}, "standard_errors": {"valence_offset_eV": 0.19, "conduction_offset_eV": 0.19, "interface_dipole_eV": 0.19}, "definitions": {"valence_offset_eV": "The film's valence edge less the substrate's.", "conduction_offset_eV": "The film's conduction edge less the substrate's.", "work_of_separation_J_per_m2": "The energy to part the interface into two relaxed slabs, with the film still strained.", "shortest_distance_across_A": "The shortest distance between an atom of the substrate and one of the film.", "interface_dipole_eV": "How far joining raises the film's levels against the substrate's, from where a common vacuum level puts them.", "standard_errors": "Rough allowances for tied endings, a field in a slab, charge in r²SCAN's bands or a semimetal's gap on the k-mesh. They aren't statistical, and leave out the method's own error."}, "search": ["the learned potential PET-MAD, with D3's dispersion, relaxed 32 placings of 2 pairs of endings, and has a work of separation of 2.18 J/m² for this one", "InNbO₄ ends, before relaxing and in one cell of its face, in O₂, In at 0.4 Å, Nb at 1.2 Å, O₂ at 1.6 Å", "BeO(0001)A is made neutral by a partly filled outer plane, and ends, before relaxing and in 4 cells of its face, in O, Be₄ at 1.7 Å, O₄ at 2.2 Å"], "other_endings": ["in the same DFT with BeO ending in Be₃, O₄ at 0.5 Å, Be₄ at 2.2 Å, O₄ at 2.7 Å, which ranks 0.55 J/m² behind: valence offset −0.37 eV, conduction offset +4.36 eV, dipole −0.94 eV and work of separation 1.15 J/m², with a bare ionisation energy of 7.43 eV for BeO and Be–O nearest across (its joined cell's furthest atom, of In, moved 1.17 Å; less sure, for a field in a slab and states deep in a bare slab's gap)"], "bonding": "shortest distance across 1.57 Å (Be–O, the film's atom first); contacts within 1.17 times their covalent radii and 0.7 Å of both atoms' shortest: Be–O 8.0 per nm² at 1.57–1.59 Å, O–Nb 4.0 per nm² at 2.04 Å, O–In 4.0 per nm² at 2.08 Å", "structure": {"cell_A": [[0.092, 5.145, 0.0], [-9.698, 0.0, 0.0], [0.0, 0.0, 56.0]], "symbols": "O O In Nb O O O O Nb In O O O O In Nb O O O O Nb In O O O O In Nb O O O O Nb In O O O O In Nb O O O O Nb In O O O O In Nb O O O O Nb In O O O O In Nb O O O O Nb In O O O O In Nb O O O O Nb In O O O O In Nb O O O O Nb In O O O O O Be Be Be Be O O O O Be Be Be Be O O O O Be Be Be Be O O O O Be Be Be Be O O O O Be Be Be Be O O O O Be Be Be Be O O O O Be Be Be Be O O O O Be Be Be Be O O O O Be Be Be Be O O O O Be Be Be Be O O O O Be Be Be Be O O O O Be Be Be Be O O O O Be Be Be Be O O O O Be Be Be Be O O O O Be Be Be Be O O O O Be Be Be Be O O O O Be Be Be Be O O O O Be Be Be Be O", "substrate_atoms": 96, "positions_from_the_learned_potential_A": [[-3.55, 2.28, 7.29], [-1.26, 0.3, 7.29], [0.06, 3.87, 7.88], [-2.41, 1.29, 8.38], [-3.4, 4.9, 8.95], [-1.32, 2.83, 8.95], [-1.36, 0.29, 10.09], [-3.44, 2.29, 10.09], [-2.35, 3.86, 10.58], [-9.68, 1.29, 11.33], [-1.11, 3.07, 11.73], [-3.6, 4.65, 11.73], [-3.64, 2.07, 13.07], [-1.16, 0.51, 13.07], [0.07, 3.86, 13.44], [-2.4, 1.29, 14.25], [-3.38, 4.83, 14.69], [-1.33, 2.89, 14.69], [-1.37, 0.31, 15.87], [-3.43, 2.26, 15.87], [-2.36, 3.86, 16.31], [0.02, 1.29, 17.12], [-1.11, 3.08, 17.49], [-3.6, 4.64, 17.49], [-3.64, 2.07, 18.85], [-1.16, 0.51, 18.85], [0.07, 3.86, 19.23], [-2.4, 1.29, 20.03], [-3.38, 4.83, 20.48], [-1.33, 2.89, 20.48], [-1.37, 0.31, 21.65], [-3.43, 2.26, 21.65], [-2.36, 3.86, 22.1], [0.02, 1.29, 22.9], [-1.11, 3.08, 23.28], [-3.6, 4.64, 23.28], [-3.59, 2.09, 24.45], [-1.12, 0.52, 24.67], [-9.56, 3.85, 25.08], [-2.39, 1.4, 25.74], [-3.51, 5.12, 26.33], [-1.4, 3.02, 26.31], [-1.61, 0.57, 27.51], [-3.71, 2.69, 26.89], [-2.62, 3.94, 27.98], [-0.03, 1.61, 28.21], [-1.12, 3.48, 29.09], [-3.66, 5.09, 29.1], [-8.4, 2.28, 7.29], [-6.11, 0.3, 7.29], [-4.78, 3.87, 7.88], [-7.26, 1.29, 8.38], [-8.25, 4.9, 8.95], [-6.17, 2.83, 8.95], [-6.21, 0.29, 10.09], [-8.29, 2.29, 10.09], [-7.2, 3.86, 10.58], [-4.83, 1.29, 11.33], [-5.96, 3.07, 11.73], [-8.45, 4.65, 11.73], [-8.49, 2.07, 13.07], [-6.01, 0.51, 13.07], [-4.78, 3.86, 13.44], [-7.25, 1.29, 14.25], [-8.23, 4.83, 14.69], [-6.18, 2.89, 14.69], [-6.22, 0.31, 15.87], [-8.28, 2.26, 15.87], [-7.2, 3.86, 16.31], [-4.83, 1.29, 17.12], [-5.96, 3.08, 17.49], [-8.45, 4.64, 17.49], [-8.49, 2.07, 18.85], [-6.01, 0.51, 18.85], [-4.78, 3.86, 19.23], [-7.25, 1.29, 20.03], [-8.23, 4.83, 20.48], [-6.18, 2.89, 20.48], [-6.22, 0.31, 21.65], [-8.28, 2.26, 21.65], [-7.2, 3.86, 22.1], [-4.83, 1.29, 22.9], [-5.96, 3.08, 23.28], [-8.45, 4.64, 23.28], [-8.44, 2.09, 24.45], [-5.97, 0.52, 24.67], [-4.71, 3.85, 25.08], [-7.24, 1.4, 25.74], [-8.36, 5.12, 26.33], [-6.25, 3.02, 26.31], [-6.46, 0.57, 27.51], [-8.56, 2.69, 26.89], [-7.47, 3.94, 27.98], [-4.88, 1.61, 28.21], [-5.97, 3.48, 29.09], [-8.51, 5.09, 29.1], [-2.04, 2.51, 48.71], [-4.46, 1.21, 48.7], [-1.98, 5.05, 48.71], [-1.52, 1.2, 48.17], [-3.46, 2.28, 48.2], [-1.15, 3.77, 48.3], [-3.49, 0.13, 48.19], [-1.16, 1.19, 46.61], [-3.58, 2.49, 46.61], [-1.12, 3.76, 46.56], [-3.54, 5.04, 46.61], [-4.39, 3.77, 46.06], [-1.97, 2.51, 46.05], [-4.47, 1.2, 46.06], [-1.92, 5.03, 46.05], [-4.42, 3.78, 44.42], [-2.02, 2.49, 44.42], [-4.46, 1.21, 44.42], [-1.97, 5.07, 44.42], [-1.2, 1.2, 43.89], [-3.6, 2.48, 43.89], [-1.15, 3.77, 43.89], [-3.55, 5.06, 43.89], [-1.17, 1.19, 42.24], [-3.57, 2.48, 42.24], [-1.13, 3.76, 42.24], [-3.53, 5.05, 42.24], [-4.39, 3.77, 41.7], [-1.99, 2.49, 41.7], [-4.44, 1.2, 41.7], [-1.94, 5.06, 41.7], [-4.42, 3.78, 40.05], [-2.02, 2.49, 40.05], [-4.46, 1.21, 40.05], [-1.97, 5.07, 40.05], [-1.2, 1.2, 39.52], [-3.6, 2.48, 39.52], [-1.15, 3.77, 39.52], [-3.55, 5.06, 39.52], [-1.17, 1.19, 37.87], [-3.57, 2.48, 37.87], [-1.13, 3.76, 37.87], [-3.53, 5.05, 37.87], [-4.39, 3.77, 37.34], [-1.99, 2.49, 37.34], [-4.44, 1.2, 37.34], [-1.94, 5.06, 37.34], [-4.42, 3.78, 35.69], [-2.02, 2.49, 35.69], [-4.46, 1.21, 35.69], [-1.97, 5.07, 35.69], [-1.2, 1.2, 35.15], [-3.6, 2.48, 35.15], [-1.15, 3.77, 35.15], [-3.55, 5.06, 35.15], [-1.17, 1.17, 33.47], [-3.58, 2.48, 33.51], [-1.12, 3.76, 33.52], [-3.52, 5.05, 33.5], [-4.4, 3.78, 32.95], [-2.0, 2.51, 33.01], [-4.4, 1.2, 32.98], [-1.96, 5.02, 32.97], [-4.42, 3.8, 31.33], [-1.99, 2.5, 31.39], [-4.48, 1.22, 31.31], [-1.97, 5.04, 31.27], [-1.21, 1.19, 31.21], [-3.56, 2.53, 30.78], [-1.12, 3.72, 30.68], [-3.6, 5.06, 30.69], [-3.39, 2.56, 29.27], [-6.84, 5.08, 48.71], [-9.26, 3.79, 48.7], [-6.88, 2.48, 48.71], [-6.32, 3.77, 48.17], [-8.27, 4.85, 48.2], [-6.04, 1.2, 48.3], [-8.3, 2.7, 48.19], [-5.96, 3.76, 46.61], [-8.39, 5.06, 46.61], [-6.02, 1.19, 46.56], [-8.43, 2.46, 46.61], [-9.29, 1.2, 46.06], [-6.77, 5.08, 46.05], [-9.27, 3.77, 46.06], [-6.82, 2.46, 46.05], [-9.31, 1.21, 44.42], [-6.82, 5.07, 44.42], [-9.27, 3.78, 44.42], [-6.86, 2.49, 44.42], [-6.0, 3.77, 43.89], [-8.4, 5.06, 43.89], [-6.05, 1.2, 43.89], [-8.45, 2.48, 43.89], [-5.98, 3.76, 42.24], [-8.38, 5.05, 42.24], [-6.02, 1.19, 42.24], [-8.42, 2.48, 42.24], [-9.29, 1.2, 41.7], [-6.79, 5.06, 41.7], [-9.24, 3.77, 41.7], [-6.84, 2.49, 41.7], [-9.31, 1.21, 40.05], [-6.82, 5.07, 40.05], [-9.27, 3.78, 40.05], [-6.86, 2.49, 40.05], [-6.0, 3.77, 39.52], [-8.4, 5.06, 39.52], [-6.05, 1.2, 39.52], [-8.45, 2.48, 39.52], [-5.98, 3.76, 37.87], [-8.38, 5.05, 37.87], [-6.02, 1.19, 37.87], [-8.42, 2.48, 37.87], [-9.29, 1.2, 37.34], [-6.79, 5.06, 37.34], [-9.24, 3.77, 37.34], [-6.84, 2.49, 37.34], [-9.31, 1.21, 35.69], [-6.82, 5.07, 35.69], [-9.27, 3.78, 35.69], [-6.86, 2.49, 35.69], [-6.0, 3.77, 35.15], [-8.4, 5.06, 35.15], [-6.05, 1.2, 35.15], [-8.45, 2.48, 35.15], [-5.97, 3.76, 33.52], [-8.37, 5.05, 33.5], [-6.02, 1.18, 33.47], [-8.43, 2.48, 33.51], [-9.25, 1.2, 32.98], [-6.81, 5.02, 32.97], [-9.25, 3.78, 32.95], [-6.85, 2.51, 33.01], [-9.32, 1.22, 31.31], [-6.82, 5.04, 31.27], [-9.27, 3.8, 31.33], [-6.84, 2.5, 31.39], [-5.97, 3.72, 30.68], [-8.45, 5.06, 30.69], [-6.06, 1.19, 31.21], [-8.41, 2.53, 30.78], [-8.24, 2.56, 29.27]], "relaxed_positions_A": [[-3.55, 2.28, 7.29], [-1.26, 0.3, 7.29], [0.06, 3.87, 7.88], [-2.41, 1.29, 8.38], [-3.4, 4.9, 8.95], [-1.32, 2.83, 8.95], [-1.36, 0.29, 10.09], [-3.44, 2.29, 10.09], [-2.35, 3.86, 10.58], [-9.68, 1.29, 11.33], [-1.11, 3.07, 11.73], [-3.6, 4.65, 11.73], [-3.64, 2.07, 13.07], [-1.16, 0.51, 13.07], [0.07, 3.86, 13.44], [-2.4, 1.29, 14.25], [-3.38, 4.83, 14.69], [-1.33, 2.89, 14.69], [-1.37, 0.31, 15.87], [-3.43, 2.26, 15.87], [-2.36, 3.86, 16.31], [0.02, 1.29, 17.12], [-1.11, 3.08, 17.49], [-3.6, 4.64, 17.49], [-3.64, 2.07, 18.85], [-1.16, 0.51, 18.85], [0.07, 3.86, 19.23], [-2.4, 1.29, 20.03], [-3.38, 4.83, 20.48], [-1.33, 2.89, 20.48], [-1.37, 0.31, 21.65], [-3.43, 2.26, 21.65], [-2.36, 3.86, 22.1], [0.02, 1.29, 22.9], [-1.11, 3.08, 23.28], [-3.6, 4.64, 23.28], [-3.59, 2.1, 24.46], [-1.13, 0.51, 24.68], [-9.56, 3.86, 25.06], [-2.39, 1.41, 25.73], [-3.54, 5.15, 26.36], [-1.4, 3.01, 26.32], [-1.62, 0.57, 27.52], [-3.72, 2.73, 26.88], [-2.61, 3.95, 27.96], [-0.0, 1.59, 28.17], [-1.1, 3.49, 29.09], [-3.65, 5.11, 29.11], [-8.4, 2.28, 7.29], [-6.11, 0.3, 7.29], [-4.78, 3.87, 7.88], [-7.26, 1.29, 8.38], [-8.25, 4.9, 8.95], [-6.17, 2.83, 8.95], [-6.21, 0.29, 10.09], [-8.29, 2.29, 10.09], [-7.2, 3.86, 10.58], [-4.83, 1.29, 11.33], [-5.96, 3.07, 11.73], [-8.45, 4.65, 11.73], [-8.49, 2.07, 13.07], [-6.01, 0.51, 13.07], [-4.78, 3.86, 13.44], [-7.25, 1.29, 14.25], [-8.23, 4.83, 14.69], [-6.18, 2.89, 14.69], [-6.22, 0.31, 15.87], [-8.28, 2.26, 15.87], [-7.2, 3.86, 16.31], [-4.83, 1.29, 17.12], [-5.96, 3.08, 17.49], [-8.45, 4.64, 17.49], [-8.49, 2.07, 18.85], [-6.01, 0.51, 18.85], [-4.78, 3.86, 19.23], [-7.25, 1.29, 20.03], [-8.23, 4.83, 20.48], [-6.18, 2.89, 20.48], [-6.22, 0.31, 21.65], [-8.28, 2.26, 21.65], [-7.2, 3.86, 22.1], [-4.83, 1.29, 22.9], [-5.96, 3.08, 23.28], [-8.45, 4.64, 23.28], [-8.44, 2.1, 24.46], [-5.98, 0.51, 24.68], [-4.72, 3.86, 25.06], [-7.24, 1.41, 25.73], [-8.39, 5.15, 26.36], [-6.25, 3.01, 26.32], [-6.47, 0.57, 27.52], [-8.57, 2.73, 26.88], [-7.46, 3.95, 27.96], [-4.85, 1.59, 28.17], [-5.95, 3.49, 29.09], [-8.5, 5.11, 29.11], [-2.03, 2.51, 48.71], [-4.45, 1.21, 48.71], [-1.97, 5.05, 48.71], [-1.51, 1.2, 48.18], [-3.45, 2.28, 48.2], [-1.14, 3.77, 48.31], [-3.48, 0.13, 48.2], [-1.15, 1.19, 46.62], [-3.57, 2.49, 46.62], [-1.11, 3.76, 46.57], [-3.53, 5.04, 46.62], [-4.38, 3.77, 46.06], [-1.96, 2.51, 46.05], [-4.46, 1.2, 46.06], [-1.91, 5.03, 46.05], [-4.41, 3.78, 44.42], [-2.01, 2.49, 44.42], [-4.45, 1.21, 44.42], [-1.96, 5.07, 44.42], [-1.19, 1.2, 43.89], [-3.59, 2.48, 43.89], [-1.14, 3.77, 43.89], [-3.54, 5.06, 43.89], [-1.16, 1.19, 42.24], [-3.56, 2.48, 42.24], [-1.12, 3.76, 42.24], [-3.52, 5.05, 42.24], [-4.38, 3.77, 41.71], [-1.98, 2.49, 41.71], [-4.43, 1.2, 41.71], [-1.93, 5.06, 41.71], [-4.41, 3.78, 40.06], [-2.01, 2.49, 40.06], [-4.45, 1.21, 40.06], [-1.96, 5.07, 40.06], [-1.19, 1.2, 39.52], [-3.59, 2.48, 39.52], [-1.14, 3.77, 39.52], [-3.54, 5.06, 39.52], [-1.16, 1.19, 37.87], [-3.56, 2.48, 37.87], [-1.12, 3.76, 37.87], [-3.52, 5.05, 37.87], [-4.38, 3.77, 37.34], [-1.98, 2.49, 37.34], [-4.43, 1.2, 37.34], [-1.93, 5.06, 37.34], [-4.41, 3.78, 35.69], [-2.01, 2.49, 35.69], [-4.45, 1.21, 35.69], [-1.96, 5.07, 35.69], [-1.19, 1.2, 35.15], [-3.59, 2.48, 35.15], [-1.14, 3.77, 35.15], [-3.54, 5.06, 35.15], [-1.16, 1.18, 33.49], [-3.57, 2.48, 33.52], [-1.12, 3.77, 33.53], [-3.51, 5.05, 33.51], [-4.39, 3.78, 32.94], [-1.99, 2.51, 33.01], [-4.4, 1.2, 32.97], [-1.95, 5.02, 32.95], [-4.41, 3.8, 31.34], [-1.98, 2.5, 31.4], [-4.47, 1.22, 31.32], [-1.95, 5.05, 31.27], [-1.2, 1.2, 31.17], [-3.55, 2.53, 30.77], [-1.11, 3.72, 30.66], [-3.59, 5.06, 30.68], [-3.38, 2.57, 29.26], [-6.83, 5.08, 48.71], [-9.25, 3.79, 48.71], [-6.87, 2.48, 48.71], [-6.31, 3.77, 48.18], [-8.26, 4.85, 48.2], [-6.03, 1.2, 48.31], [-8.29, 2.7, 48.2], [-5.95, 3.76, 46.62], [-8.38, 5.06, 46.62], [-6.01, 1.19, 46.57], [-8.42, 2.46, 46.62], [-9.28, 1.2, 46.06], [-6.76, 5.08, 46.05], [-9.26, 3.77, 46.06], [-6.81, 2.46, 46.05], [-9.3, 1.21, 44.42], [-6.81, 5.07, 44.42], [-9.26, 3.78, 44.42], [-6.86, 2.49, 44.42], [-5.99, 3.77, 43.89], [-8.39, 5.06, 43.89], [-6.04, 1.2, 43.89], [-8.44, 2.48, 43.89], [-5.97, 3.76, 42.24], [-8.37, 5.05, 42.24], [-6.01, 1.19, 42.24], [-8.41, 2.48, 42.24], [-9.28, 1.2, 41.71], [-6.78, 5.06, 41.71], [-9.23, 3.77, 41.71], [-6.83, 2.49, 41.71], [-9.3, 1.21, 40.06], [-6.81, 5.07, 40.06], [-9.26, 3.78, 40.06], [-6.86, 2.49, 40.06], [-5.99, 3.77, 39.52], [-8.39, 5.06, 39.52], [-6.04, 1.2, 39.52], [-8.44, 2.48, 39.52], [-5.97, 3.76, 37.87], [-8.37, 5.05, 37.87], [-6.01, 1.19, 37.87], [-8.41, 2.48, 37.87], [-9.28, 1.2, 37.34], [-6.78, 5.06, 37.34], [-9.23, 3.77, 37.34], [-6.83, 2.49, 37.34], [-9.3, 1.21, 35.69], [-6.81, 5.07, 35.69], [-9.26, 3.78, 35.69], [-6.86, 2.49, 35.69], [-5.99, 3.77, 35.15], [-8.39, 5.06, 35.15], [-6.04, 1.2, 35.15], [-8.44, 2.48, 35.15], [-5.97, 3.77, 33.53], [-8.36, 5.05, 33.51], [-6.01, 1.18, 33.49], [-8.42, 2.48, 33.52], [-9.25, 1.2, 32.97], [-6.8, 5.02, 32.95], [-9.24, 3.78, 32.94], [-6.84, 2.51, 33.01], [-9.32, 1.22, 31.32], [-6.8, 5.05, 31.27], [-9.26, 3.8, 31.34], [-6.83, 2.5, 31.4], [-5.96, 3.72, 30.66], [-8.44, 5.06, 30.68], [-6.05, 1.2, 31.17], [-8.4, 2.53, 30.77], [-8.23, 2.57, 29.26]], "largest_force_eV_per_A": 0.07}, "notes_on_the_results": {"warnings": ["The slab of BeO carries a field, by which its levels are put 1.29 eV higher at the interface than in its middle. The values are less sure for that.", "Alone, the slab of BeO has states deep in its gap, as a face that isn't fully reconstructed does. Its bare levels, the dipole and the work may therefore be far from a real surface's, and so may the line-up where the crystals hardly bond.", "The joined cell has rearranged, moving an atom of O in BeO by 2.5 Å, and another search could end elsewhere.", "Alone, the slab of BeO has rearranged, moving an atom of O by 1.5 Å. Its bare levels are that slab's, and the work is measured against it."]}, "run_times": ["structure search with the learned potential PET-MAD and D3 (240 atoms): 1,108 s on 16 vCPUs (AMD EPYC).", "r²SCAN+rVV10 potentials and edges of a bulk crystal in our DFT code, 2 runs (4 to 12 atoms): 3 to 7 s each on 16 vCPUs (AMD EPYC).", "HSE06 band edges of a bulk crystal in our DFT code, 2 runs (4 to 12 atoms): 4 to 10 s each on 16 vCPUs (AMD EPYC).", "r²SCAN+rVV10 relaxation of a slab in our DFT code, 5 runs (96 to 240 atoms): 89 to 723 s each on 16 vCPUs (AMD EPYC, Intel Xeon).", "r²SCAN+rVV10 single point of a slab in our DFT code, 5 runs (96 to 240 atoms): 30 to 246 s each on 16 vCPUs (AMD EPYC, Intel Xeon)."]}